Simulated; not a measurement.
{"film": "amorphous In–Si oxide (In:Si = 14:1)", "defect": "one H in an oxygen vacancy", "series": "Single H atoms in oxygen vacancies in amorphous In–Si oxide (In:Si = 14:1), from site to site", "method": "Plane-wave PAW DFT in our DFT code, at the one k-point (¼, ¼, ¼) and at the film's own fixed lattice. r²SCAN found the structures, with the middle of a smooth cutoff at 330 eV in the searches and then at 540 eV. HSE06, DD-PBE0 and HISS are single points at those structures, at 510 eV. DD-PBE0 has 1/ε∞ = 0.252 of exact exchange, by the film's calculated ε∞, and HISS is a double range-separated hybrid. An even number of electrons was relaxed without spin, and then tested for a lower magnetic state in r²SCAN, but in the hybrids only at saddles with a narrow gap. \"HSE06, relaxed\" is no single point, but has each structure converged again in HSE06. At each charge DFT relaxed starting structures about the site, and for a full shell that stayed there a learned potential proposed more. The lowest form at the site was taken, which needn't be the lowest in the cell. Where hops were searched, it then settled, step by step, into any lower minimum that it reaches with its electrons kept, either over less than 0.2 eV or, if that minimum is no hop away, by a way no higher than its lowest hop. Values are for the settled form unless they say otherwise. Only forms with the H on metal were searched, and a hydroxyl beside trapped electrons may lie lower, as one did by 1.1 eV in r²SCAN in a cell of amorphous SnO₂. Further electrons count as the defect's if a metal within 4.2 Å of the H has a good share of them, so their trap may be a new bond beside it. Some starts at −1 moved metals, an O or the H by 1 to 3 Å to make room for one, and how fast such a form arises is unknown. The learned potential followed up only the first round of those starts, and only where that gave a new or lower form. A hop moves an O or H by over 1.5 Å to another site, or changes what an H is bonded to. It keeps any trapped electrons at every minimum and saddle on its way, and in r²SCAN has a barrier back of at least 0.15 eV. Its barrier is r²SCAN's highest saddle over the start, with no zero-point energy or correction for images. Where it has several, those within 0.1 eV of that one were tested too, and some lower ones, as where its prefactor is large. Its rate adds the waiting time over any of them that lengthens the wait by a quarter or more in some method. An untested one may still be the slowest. A rate is along that one way, and counts no time in any minimum but the start. A hop's end may fall further. A single hop may be undone, so these aren't the activation energies of diffusion. Climbing-image nudged elastic bands (NEBs) ran towards the likeliest neighbouring minima. A saddle was sought at each hump, and any that converged was relaxed down both sides, until saddles, or NEBs with no hump, joined the two ends, or a few rounds had run. The lowest hops found are given, with each sort of end in turn. Rates are from harmonic transition-state theory with quantum modes and no thermal expansion, times Skodje and Truhlar's tunnelling factor for a parabolic barrier. A prefactor is one saddle's rate divided by exp(−barrier/kT), so it includes the zero-point energy, which the barrier leaves out. Every method's rate has r²SCAN's prefactor, in which any other mode within 15 cm⁻¹ of zero counts as 15. The modes are the whole cell's, at the lower cutoff. Structures and charges are r²SCAN's. A metal counts as bonded to O and to H within 2.65 and 2.45 Å for In and 2.15 and 1.95 Å for Si. A bond to O is broken or made if it passes that by 0.15 Å on both sides. Coordinates are in Å from the O, the vacant site, the H or the middle of two H.", "film's_making": "The film is modelled by 6 cubic and periodic cells of 152 atoms, with no surface and no hydrogen of their own. They're fully oxidised (In at +3, Si at +4), so no cation dopes them, and they have no carriers. A learned potential cooled each from a melt, at 30 K/ps from 1,900 to 700 K, at no pressure. Its cations began mixed at random, and cells so small can't show whether they would separate. 1 more of this film's cells was dropped for beginning to crystallise. r²SCAN relaxed the cells to zero pressure, though a cube keeps a shear stress, mostly of 1 to 2 GPa, and aged them: it put a vacancy (neutral, and +2) or a proton at each O, or a hydride beside each metal atom, relaxed, undid that and relaxed again, and kept forms that were over 0.04 eV lower with no O–O or metal–metal bond. A wider search can still find lower ones. A sputtered or ALD film isn't made so, and its structure may differ.", "known_errors": "A random sample of defects was repeated, across some tens of amorphous oxides of In or Sn with various other cations. At the same structures, 55 r²SCAN barriers differed in VASP by 0.04 eV (root mean square; 5% of their mean). Against the RPA at the same structures, 227 barriers differed by 14% of their mean in r²SCAN, 8% in HSE06, 7% in DD-PBE0 and 18% in HISS (root mean squares). On average r²SCAN's were 7% lower, and HISS's 7% higher. The following tests are of the same methods in amorphous In–Ga–Zn oxides, and not in this film. At 34 sites r²SCAN's search was repeated with twice the effort and another seed. Of their 50 lowest barriers, 37 stayed within 0.05 eV. The rest moved by a median of 24%, and three several-fold, mostly as the defect began in another form. At the full cutoff and with opposite finite differences, 12 hops' r²SCAN prefactors moved by 0.08 of a decade (root mean square; 20%), but the harmonic approximation itself wasn't tested. Converged again in cells eight times as large, in r²SCAN at the lower cutoff, 61 barriers moved by 0.10 eV (root mean square; 12% of their mean), and most where the defect rearranges the film widely. Nine more had saddles whose filled level lay over r²SCAN's conduction edge or within 0.3 eV of it, and at least four of those ionised. Even with their electrons kept at the defect, the nine fell by 25% on average (17% in HSE06 at those structures), and two by over 75%.", "lab_check": "Nothing that this method gives for defects in this film has been checked against measurements. Against six measured amorphous oxides with Sn or Mg, HSE06's gaps were on average 31% too narrow, and HISS's and DD-PBE0's 12 and 15% off (root mean squares). What follows is of the same method in oxides of In, Ga and Zn alone. We found no measured barrier or rate that is known to be this defect's, so these values are unchecked. Models of films' anneals and transistors' drift that were built on like calculations have missed their tests against measurements.", "cell": {"atoms": "In56 Si4 O92", "side_Å": 12.56, "film's_density_g/cm³": 6.66}, "site": "cell 1, site 74 (In4), an O that was chosen at random, apart from its cell's others", "charges": [{"charge": "+1", "start": {"vacant_O_site_in_the_perfect_film,_which_isn't_the_chosen_one": {"its_metals_(and_how_many_O_each_has)": "In at 2.15 Å (5 O), In at 2.19 Å (6 O), In at 2.23 Å (6 O), In at 2.36 Å (6 O)", "Bader_charge_e": -1.27, "electron's_potential_energy_over_the_mean_at_O_eV": -0.02}, "hydrogen_is": "H on metal", "hydrogen": [{"nearest_O_Å": 2.458, "its_metals": "In at 1.82 Å (4 O), In at 2.02 Å (5 O), In at 2.32 Å (6 O)", "Bader_charge_e": -0.45}]}, "search": "84 relaxations at neighbouring places, 44 NEBs and 55 saddles", "ionising": "It can give electrons to the conduction band, as it becomes a hydroxyl. In r²SCAN the lowest such way found has its top 0.70 eV over the start. That is only an upper bound, and has no rate, since the band lies well over its true edge at this k-point. That way is lower than any hop that was found at this charge, so in r²SCAN it would probably ionise first.", "hops": [{"hop": "from H on metal to a hydroxyl", "saddles_on_the_way": 2, "H_moves_Å": [2.73], "film's_change": {"furthest_move": "O by 0.46 Å", "bonds_broken": "1 In–O"}, "saddle": {"its_unstable_mode_moves_most": "H", "hydrogen": [{"nearest_O_Å": 1.535, "its_metals": "In at 2.03 Å (4 O), In at 2.05 Å (4 O)", "Bader_charge_e": -0.15}], "atoms_within_3.5_Å_of_the_moving_H_xyz": "H 0.00 0.00 0.00; O 1.31 0.73 0.34; In -1.29 1.49 -0.50; In -0.97 -1.78 0.27; O -0.77 1.92 1.51; O -0.02 -1.53 2.17; In 1.99 -0.87 1.60; O -0.11 1.71 -2.29; In 2.07 1.42 -1.58; O 1.63 -0.43 -2.51; In -1.05 0.36 2.86; O 0.32 -2.91 -0.94; In -0.25 -0.11 -3.44; O -2.41 -2.21 -1.19", "imaginary_wavenumber_cm⁻¹": 1180}, "end": {"hydrogen_is": "a hydroxyl", "hydrogen": [{"nearest_O_Å": 0.985, "next_O_Å": 1.69, "between_those_O_Å": 2.66, "nearest_O's_metals": "In at 2.16 Å (5 O), In at 2.19 Å (6 O)", "Bader_charge_e": 0.59}], "trapped_electrons": {"of_the_highest_filled_level": "In with 4 O has 13% (and gains 0.45 e), In with 4 O has 9% (and gains 0.33 e)", "closest_of_those_metals": "In–In at 3.21 Å, against 3.64 in the perfect film"}}, "end_over_the_start_eV": {"r²SCAN": -0.72, "HSE06": -0.7, "DD-PBE0": -0.64, "HISS": -0.32, "HSE06, relaxed": -0.66}, "barrier_eV": {"r²SCAN": 0.75, "HSE06": 0.73, "DD-PBE0": 0.74, "HISS": 0.87, "HSE06, relaxed": 0.8}, "barrier's_range_across_methods": {"eV": 0.14, "percent_of_their_mean": 18}, "zero-point_change_eV": -0.05, "rates": {"100 °C": {"prefactor_THz": 99.0, "log10_of_the_rate_per_second": {"r²SCAN": 3.9, "HSE06": 4.2, "DD-PBE0": 4.0, "HISS": 2.3, "HSE06, relaxed": 3.1}, "range_in_decades": 1.9, "H's_rate_over_D's": 3.4}, "250 °C": {"prefactor_THz": 41.0, "log10_of_the_rate_per_second": {"r²SCAN": 6.4, "HSE06": 6.6, "DD-PBE0": 6.5, "HISS": 5.3, "HSE06, relaxed": 5.9}, "range_in_decades": 1.3, "H's_rate_over_D's": 2.1}, "400 °C": {"prefactor_THz": 29.0, "log10_of_the_rate_per_second": {"r²SCAN": 7.9, "HSE06": 8.0, "DD-PBE0": 7.9, "HISS": 7.0, "HSE06, relaxed": 7.5}, "range_in_decades": 1.0, "H's_rate_over_D's": 1.8}}, "notes": ["At the end, in r²SCAN and HSE06, the highest filled level lies over the conduction edge or within 0.3 eV of it, so in a larger cell the band may take its electrons."]}, {"hop": "H moves among the metals", "saddles_on_the_way": 1, "H_moves_Å": [4.16], "film's_change": {"furthest_move": "In by 0.58 Å", "move_over_0.5_Å": "1 In and 1 O", "bonds_made": "1 In–O"}, "saddle": {"its_unstable_mode_moves_most": "H", "hydrogen": [{"nearest_O_Å": 2.031, "its_metals": "In at 1.79 Å (4 O), In at 1.80 Å (5 O)", "Bader_charge_e": -0.33}], "atoms_within_3.5_Å_of_the_moving_H_xyz": "H 0.00 0.00 0.00; In -1.65 -0.67 0.14; In 1.21 0.59 1.19; O -0.58 -0.35 -1.91; O 2.17 -0.80 -0.09; O -1.06 -0.13 2.11; O 0.61 2.43 0.01; In 1.69 -0.63 -2.18; In -1.48 2.91 -0.56; O 1.55 -0.30 3.12", "imaginary_wavenumber_cm⁻¹": 398}, "end": {"hydrogen_is": "H on metal", "hydrogen": [{"nearest_O_Å": 2.509, "its_metals": "In at 2.05 Å (4 O), In at 2.09 Å (5 O), In at 2.44 Å (5 O)", "Bader_charge_e": -0.48}]}, "end_over_the_start_eV": {"r²SCAN": 0.14, "HSE06": 0.11, "DD-PBE0": 0.11, "HISS": 0.08}, "barrier_eV": {"r²SCAN": 1.72, "HSE06": 1.69, "DD-PBE0": 1.69, "HISS": 1.75, "HSE06, relaxed": 1.75}, "barrier's_range_across_methods": {"eV": 0.07, "percent_of_their_mean": 4}, "zero-point_change_eV": 0.01, "rates": {"100 °C": {"prefactor_THz": 2.5, "log10_of_the_rate_per_second": {"r²SCAN": -10.9, "HSE06": -10.4, "DD-PBE0": -10.5, "HISS": -11.2, "HSE06, relaxed": -11.3}, "range_in_decades": 0.9, "H's_rate_over_D's": 1.2}, "250 °C": {"prefactor_THz": 2.8, "log10_of_the_rate_per_second": {"r²SCAN": -4.1, "HSE06": -3.8, "DD-PBE0": -3.9, "HISS": -4.4, "HSE06, relaxed": -4.4}, "range_in_decades": 0.6, "H's_rate_over_D's": 1.2}, "400 °C": {"prefactor_THz": 3.1, "log10_of_the_rate_per_second": {"r²SCAN": -0.4, "HSE06": -0.1, "DD-PBE0": -0.2, "HISS": -0.6, "HSE06, relaxed": -0.6}, "range_in_decades": 0.5, "H's_rate_over_D's": 1.3}}, "notes": ["At the end, relaxing in HSE06 led to another structure, with a move of 0.7 Å, so that has no value."]}], "notes": ["1 of the lowest hops didn't hold at the full cutoff."]}], "note_on_the_runs": "A run of rough relaxations has up to four, with the time of all and the steps of the longest.", "run_times": ["rough r²SCAN relaxations of a search, in our DFT code, 25 runs (152 atoms): 373 to 1,779 s each on 4 vCPUs (AMD EPYC, Intel Xeon).", "rough r²SCAN bands, with their saddles and descents, in our DFT code, 44 runs (152 atoms): 282 to 7,648 s each on 4 vCPUs (AMD EPYC, AMD EPYC 9755, Intel Xeon).", "r²SCAN saddle search and single point, in our DFT code, 4 runs (152 atoms): 204 to 637 s each on 8 vCPUs (AMD EPYC, Intel Xeon).", "single points in HSE06, DD-PBE0, HISS, with the search for lower states, in our DFT code, 6 runs (152 atoms): 36 to 94 s each on one H100.", "HSE06 saddle search and single point, in our DFT code, 3 runs (152 atoms): 26 to 28 s each on one H100.", "r²SCAN relaxation and single point, in our DFT code, 3 runs (152 atoms): 191 to 329 s each on 8 vCPUs (AMD EPYC, Intel Xeon).", "HSE06 relaxation and single point, in our DFT code, 3 runs (152 atoms): 20 to 28 s each on one H100.", "the whole cell's rough r²SCAN force constants, by finite differences, in our DFT code, 4 runs (152 atoms): 129 to 151 s each on one H100."]}